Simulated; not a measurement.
{"property": "segregation of a dopant, solute or vacancy to a planar fault", "host": "InN", "host_structure": "wurtzite", "fault": "I1 stacking fault on (0 0 0 1)", "guest": "Be on a site of In, at a charge of −1", "series": ["Guests on sites of In at the I1 stacking fault on (0 0 0 1) in wurtzite InN"], "definition": "A segregation energy is that of the cell with the guest at a site, less that with it at the reference, 12.5 Å from the fault's middle. A negative one means that the fault binds the guest. The cell has a uniform background of opposite charge, and no free carriers. The record is for this charge alone, which needn't be the stable one. The fault is polar: in r²SCAN an electron's potential energy steps by −0.099 eV across it, as the height rises towards the cation face. So a negative guest lies 0.099 eV higher anywhere below the fault, until free carriers screen the step. Its energies are shifted to count from the crystal on the other side, with the repeated cell's own field taken out. Every method takes r²SCAN's step, so they agree more than they otherwise would.", "method": "r²SCAN, with plane waves and PAW, in a fixed periodic cell of 216 sites, in which the faults lie 26 Å apart and the guest 12.3 Å from its images. The learned potential PET-MAD, which knows no charge, relaxed 24 starts, with the guest or its neighbours pushed off each site. r²SCAN relaxed every atom, from each ideal site, shaken and without symmetry. The plane waves faded out smoothly about a cutoff of 510 eV, with Gaussian smearing of 0.01 eV, and energies are taken to zero width. The k-mesh was 2×2×1, shifted off Γ. The DFT code's search for lower electronic states ran on each final structure, and included magnetic ones. HSE06 and PBEsol repeated the main sites as single points on r²SCAN's structures, at 480 and 480 eV. The structures were scaled by 0.998 for PBEsol, which brings the pure host to that functional's own volume. There is no spin–orbit coupling, and no vibration or temperature. Neighbours are listed out to 2.64 Å, or to 1.22 times the nearest one's distance if that is more.", "known_errors": "No segregation energy has been checked against a measurement. Wider or longer cells moved ten guests' energies by 0.003 eV (3%) on average, and at most by 0.019. A search with about three times the starts, and harder shakes, changed one of 32 cases drawn at random by over 0.01 eV: an interstitial H, by 0.08. None of those guests had a lone pair.", "segregation_energy_on_the_site_nearest_the_fault's_middle_eV": {"r2SCAN": 0.109, "HSE06": 0.116, "PBEsol": 0.1}, "agreement": "The methods agree on the sign. They span 0.016, or 15% of their mean size.", "lowest_site_near_the_fault": {"height_ang": 4.65, "segregation_energy_eV": {"r2SCAN": 0.002, "HSE06": -0.002, "PBEsol": 0.006}}, "sites": [{"height_ang": -1.09, "segregation_energy_eV": {"r2SCAN": 0.109, "HSE06": 0.116, "PBEsol": 0.1}, "r2SCAN": {"without_the_guest": {"stacking": "cubic", "neighbours_ang": "3 N at 2.163, 1 N at 2.176", "bader_charge_e": 1.55}, "neighbours_ang": "1 N at 1.870, 3 N at 1.882", "move_off_the_site_ang": 0.02, "bader_charge_e": 1.74, "gap_on_a_mesh_that_misses_the_band_edges_eV": 1.01}}, {"height_ang": 1.78, "segregation_energy_eV": {"r2SCAN": 0.014, "HSE06": 0.015, "PBEsol": 0.017}, "r2SCAN": {"without_the_guest": {"stacking": "hexagonal", "neighbours_ang": "3 N at 2.164, 1 N at 2.170", "bader_charge_e": 1.54}, "neighbours_ang": "1 N at 1.856, 3 N at 1.888", "move_off_the_site_ang": 0.04, "bader_charge_e": 1.74, "gap_on_a_mesh_that_misses_the_band_edges_eV": 1.04}}, {"height_ang": -3.95, "segregation_energy_eV": {"r2SCAN": 0.099}, "r2SCAN": {"without_the_guest": {"stacking": "hexagonal", "neighbours_ang": "3 N at 2.162, 1 N at 2.169", "bader_charge_e": 1.55}, "neighbours_ang": "1 N at 1.858, 3 N at 1.886", "move_off_the_site_ang": 0.04, "bader_charge_e": 1.74, "gap_on_a_mesh_that_misses_the_band_edges_eV": 0.98}}, {"height_ang": 4.65, "segregation_energy_eV": {"r2SCAN": 0.002, "HSE06": -0.002, "PBEsol": 0.006}, "r2SCAN": {"without_the_guest": {"stacking": "hexagonal", "neighbours_ang": "3 N at 2.162, 1 N at 2.170", "bader_charge_e": 1.55}, "neighbours_ang": "1 N at 1.857, 3 N at 1.886", "move_off_the_site_ang": 0.03, "bader_charge_e": 1.74, "gap_on_a_mesh_that_misses_the_band_edges_eV": 1.04}}, {"height_ang": 10.37, "segregation_energy_eV": {"r2SCAN": 0.0}, "r2SCAN": {"without_the_guest": {"stacking": "hexagonal", "neighbours_ang": "3 N at 2.162, 1 N at 2.170", "bader_charge_e": 1.55}, "neighbours_ang": "1 N at 1.857, 3 N at 1.886", "move_off_the_site_ang": 0.04, "bader_charge_e": 1.74, "gap_on_a_mesh_that_misses_the_band_edges_eV": 1.0}}, {"height_ang": -12.54, "role": "the reference", "stands_at_eV": 0.099, "r2SCAN": {"without_the_guest": {"stacking": "hexagonal", "neighbours_ang": "3 N at 2.162, 1 N at 2.170", "bader_charge_e": 1.55}, "neighbours_ang": "1 N at 1.857, 3 N at 1.886", "move_off_the_site_ang": 0.04, "bader_charge_e": 1.74, "gap_on_a_mesh_that_misses_the_band_edges_eV": 0.98}}], "clean_fault_r2SCAN": {"energy_mJ_per_m2": 40.8, "expansion_along_the_normal_ang": 0.02, "volume_for_each_site_ang3": 15.6}, "perfect_crystal_r2SCAN": {"space_group": "P6_3mc (186)", "unstrained_cell_to_which_the_indices_refer": {"a_ang": 3.548, "b_ang": 3.548, "c_ang": 5.722, "alpha": 90.0, "beta": 90.0, "gamma": 120.0}, "bulk_modulus_at_fixed_shape_and_sites_GPa": 140, "unstrained_gap_eV": 0.08}, "structures_r2SCAN": {"about": "The atoms are those nearest the guest, in Å from it, with z along the fault's normal.", "cell_ang": [[10.643, -6.145, 0.0], [0.0, 12.289, 0.0], [-1.774, 1.024, 25.769]], "at_a_height_of_-1.09_ang": ["Be 0.000 0.000 0.000", "N 0.001 0.000 1.870", "N -1.539 -0.889 -0.616", "N 1.542 -0.889 -0.616", "N 0.001 1.779 -0.616", "In 0.001 -1.976 2.761", "In -1.710 0.988 2.761", "In 1.712 0.988 2.761", "In -1.718 -0.992 -2.780", "In 1.720 -0.992 -2.780", "In 0.001 1.985 -2.780", "In -1.727 -2.978 -0.024", "In -3.442 -0.007 -0.024", "In 1.729 -2.978 -0.024", "In -1.714 2.986 -0.024", "In 1.716 2.986 -0.024", "In 3.444 -0.007 -0.024", "N 0.001 0.001 -3.614"], "at_the_reference": ["Be 0.000 0.000 0.000", "N 0.001 0.000 1.857", "N -1.542 -0.890 -0.619", "N 1.544 -0.891 -0.619", "N 0.001 1.783 -0.619", "In -1.711 -0.988 2.735", "In 1.713 -0.988 2.734", "In 0.001 1.977 2.735", "In -1.719 -0.992 -2.785", "In 1.720 -0.992 -2.785", "In 0.001 1.986 -2.785", "In -3.444 0.000 -0.036", "In -1.722 -2.983 -0.036", "In -1.722 2.984 -0.036", "In 1.723 2.984 -0.036", "In 3.446 0.000 -0.036", "In 1.724 -2.983 -0.036", "N 0.001 0.000 -3.618"]}, "run_times": ["r²SCAN relaxation of the perfect crystal, in the DFT code (4 atoms): 14 s on 8 vCPUs (AMD EPYC).", "r²SCAN relaxation of a fault, with single points of it and of the perfect crystal, in the DFT code, 2 runs (18 to 34 atoms): 140 to 239 s each on 16 vCPUs (AMD EPYC, Intel Xeon).", "a search of a guest's sites and forms on the learned potential PET-MAD (216 atoms): 118 s on 16 vCPUs (AMD EPYC).", "r²SCAN runs of the wide cell without a guest, in the DFT code, 2 runs (216 atoms): 45 to 761 s each on 16 vCPUs (Intel Xeon, Intel Xeon 6975P-C).", "r²SCAN relaxation and single point of a guest at one site, in the DFT code, 6 runs (216 atoms): 427 to 1,791 s each on 16 vCPUs (AMD EPYC, Intel Xeon).", "HSE06 single points on r²SCAN's structures, in the DFT code (216 atoms): 10,538 s on 32 vCPUs (Intel Xeon).", "PBEsol search for the perfect crystal's volume, in the DFT code (4 atoms): 5 s on 8 vCPUs (AMD EPYC).", "PBEsol single points on r²SCAN's structures, in the DFT code, 4 runs (216 atoms): 337 to 397 s each on 16 vCPUs (AMD EPYC, Intel Xeon)."]}